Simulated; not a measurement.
{"property": "nucleation of a metal on a surface: a small cluster, flat against heaped", "metal": "Sn", "atoms": 5, "substrate": "Ru(0001)", "series": ["Sn clusters on Ru(0001), by the number of atoms", "Clusters of 5 atoms on Ru(0001), by the metal", "Clusters of 5 Sn atoms, by the substrate"], "slab": "The slab was cut from the bulk crystal, and its lowest 32 atoms are held. Its cell has 64 atoms.", "method": "Plane-wave PAW DFT, with a dipole correction, a 3×3 k-mesh and 0.15 eV of Gaussian smearing, from which the energies are extrapolated to none. r²SCAN+rVV10 (cutoff 450 eV) chose the structures. RPBE (420 eV) and PBEsol (420 eV) relaxed those again wherever they give a value, with no wider search. Each of these has its own lattice constant, with r²SCAN+rVV10's c/a. In the DFT code each final energy had a search for lower electronic states with collinear spins, which doesn't try every magnetic order. There is no spin–orbit, zero-point or thermal term, and no vibrations were calculated. The free atom is in each method's lowest state, which needn't be the real atom's.", "search": "The learned potentials PET-MAD-S v1.6.0 and PET-OMat-S v1.0.0 (with D3) relaxed 200 random, grown and altered starts, and any that split or came within 4.3 Å of its periodic image was dropped. r²SCAN+rVV10 at 450 eV on a 2×2 k-mesh shifted off Γ began to relax 19 of their low structures, and went on with 6, of which 3 had the full settings. A potential also chose some of the relaxations' steps, but every structure here ends on DFT's own forces (at most 0.06 eV/Å, or 0.08 in the other relaxed methods).", "definitions": "A cluster is heaped if an atom sits on top of others, or stands over 1.2 Å above one and clearly further from the slab, so an upright one counts. Any other is called flat, and can be tilted, puckered or even three-dimensional. Either may be a saddle. One under which a bond of the slab has parted counts apart, as reacted. Reactions, alloying and defects weren't searched for. But for their difference, the energies are of the lower of flat and heaped, and a positive binding is a gain.", "known_errors": "This method missed our own marks against measurements. In r²SCAN+rVV10, dimers' binding on metals had a median error of 47% (0.09 eV; always guessing the measured median gives 34%), too strong in 6 of 14, with the right sign in 10 of 11 changes over 0.1 eV. Lone atoms' binding, nearly all on metals, had a median error of 26% (0.53 eV; always guessing the measured median gives 15%), too strong in 21 of 26, with the right sign in 48 of 62 changes over 0.1 eV. Whether the flat cluster of six is the lower gave the observed wetting in 50 of 59 pairs, and wrongly said 'wets' in 9 and 'does not wet' in 0, while guessing that metals alone are wetted gets 50. No nitride, silica or passivated face was among these. A search of twice the effort from another seed, on 25 random pairs of this sort, ended over 0.1 eV lower for 8 of 129 structures and as much higher for 1 (by at most 1.2 eV, or 11% of that one's binding against free atoms). It found 6 forms that the first hadn't, and missed 3. With a denser mesh (and a metal one layer thicker) or a wider sheet, the binding per atom of 12 clusters of four against free atoms moved by at most 0.09 eV (2%). Heaped less flat moved by at most 0.11 eV (10% of its mean size), but for one case whose new search missed the lowest heap, by 2.0 eV.", "doubts": ["Some of these results are doubtful; see the notes after them."], "energies_eV": {"heaped less flat, for the whole cluster (positive if flat is lower)": {"r²SCAN+rVV10": 1.43, "RPBE": 1.16, "PBEsol": 1.35}, "binding per atom, against lone adatoms": {"r²SCAN+rVV10": 0.17, "RPBE": 0.12, "PBEsol": 0.19}, "binding of the last atom, against a lone adatom": {"r²SCAN+rVV10": 0.18, "RPBE": 0.09, "PBEsol": 0.18}, "binding per atom, against free atoms": {"r²SCAN+rVV10": 4.87, "RPBE": 3.99, "PBEsol": 4.97}, "binding against two clusters, of 3 and 2 atoms": {"r²SCAN+rVV10": 0.26, "RPBE": 0.11, "PBEsol": 0.24}}, "agreement_on_the_sign": {"heaped less flat, for the whole cluster (positive if flat is lower)": "all 3 methods agree", "binding per atom, against lone adatoms": "all 3 methods agree"}, "structures_in_r²SCAN+rVV10": {"surface_cell_ang": [[10.79, 0.0], [5.39, 9.34]], "flat": {"shape": "planar", "raised_atoms": 0, "distances_between_neighbours_ang": [3.06, 3.07, 3.1, 3.17, 3.23], "each_atom's_nearest_in_the_slab_ang": ["Ru 2.68, Ru 2.80, Ru 2.83", "Ru 2.73, Ru 2.77, Ru 2.79", "Ru 2.66, Ru 2.80, Ru 2.87", "Ru 2.73, Ru 2.73, Ru 2.79", "Ru 2.68, Ru 2.79, Ru 2.84"], "heights_over_the_clean_slab's_highest_atom_but_H_ang": [2.3, 2.29, 2.3, 2.28, 2.3], "largest_move_of_a_slab_atom_but_H_ang": 0.06, "bader_charge_e": 1.37, "atoms'_Hirshfeld_moments_muB": [0.0, 0.0, 0.0, 0.0, 0.0], "moment_of_the_cell_muB": 0.0, "work_function_eV": 4.83, "binding_within_the_cluster_lifted_off_and_frozen_eV": 8.63, "binding_of_that_frozen_cluster_to_the_slab_eV": 15.72, "distance_to_its_periodic_image_ang": 4.6, "atoms_from_its_middle_ang": ["Sn -0.74 2.23 0.01", "Sn -0.66 -0.94 0.00", "Sn 2.40 -1.00 0.00", "Sn -3.33 -2.52 -0.02", "Sn 2.33 2.23 0.01"], "nearest_slab_atoms_ang": ["Ru 3.53 -1.75 -2.29", "Ru -1.93 2.97 -2.28", "Ru 3.50 2.97 -2.28", "Ru -3.25 -4.07 -2.26", "Ru -4.62 -1.69 -2.27", "Ru -1.92 -1.74 -2.29", "Ru -0.57 0.63 -2.28", "Ru 0.79 -1.73 -2.25", "Ru 2.14 0.63 -2.27", "Ru 0.79 2.92 -2.27"]}, "heaped": {"shape": "three-dimensional", "raised_atoms": 1, "distances_between_neighbours_ang": [3.06, 3.06, 3.06, 3.06, 3.13, 3.13, 3.28, 3.28], "each_atom's_nearest_in_the_slab_ang": ["Ru 2.64, Ru 2.78, Ru 2.82", "Ru 2.64, Ru 2.78, Ru 2.82", "Ru 2.63, Ru 2.79, Ru 2.81", "Ru 2.63, Ru 2.79, Ru 2.80", "Ru 4.51"], "heights_over_the_clean_slab's_highest_atom_but_H_ang": [2.27, 2.27, 2.26, 2.26, 4.32], "largest_move_of_a_slab_atom_but_H_ang": 0.06, "bader_charge_e": 1.02, "atoms'_Hirshfeld_moments_muB": [0.0, 0.0, 0.0, 0.0, 0.0], "moment_of_the_cell_muB": 0.0, "work_function_eV": 4.43, "binding_within_the_cluster_lifted_off_and_frozen_eV": 10.93, "binding_of_that_frozen_cluster_to_the_slab_eV": 11.98, "distance_to_its_periodic_image_ang": 6.5, "atoms_from_its_middle_ang": ["Sn 0.64 -2.18 -0.41", "Sn 2.21 0.53 -0.41", "Sn -0.64 2.18 -0.41", "Sn -2.20 -0.54 -0.41", "Sn -0.01 0.00 1.64"], "nearest_slab_atoms_ang": ["Ru -0.66 3.55 -2.66", "Ru -3.40 -1.20 -2.66", "Ru 0.70 -3.55 -2.66", "Ru 3.42 1.17 -2.66", "Ru 0.70 1.16 -2.66", "Ru -0.65 -1.19 -2.66", "Ru -2.00 1.15 -2.63", "Ru 2.03 -1.17 -2.64"]}}, "lone_adatom": {"binding_against_the_free_atom_eV": {"r²SCAN+rVV10": 4.7, "RPBE": 3.87, "PBEsol": 4.78}, "in_r²SCAN+rVV10": {"each_atom's_nearest_in_the_slab_ang": ["Ru 2.69, Ru 2.69, Ru 2.69"], "heights_over_the_clean_slab's_highest_atom_but_H_ang": [2.14], "largest_move_of_a_slab_atom_but_H_ang": 0.1, "bader_charge_e": 0.36, "atoms'_Hirshfeld_moments_muB": [0.0], "moment_of_the_cell_muB": 0.0, "work_function_eV": 4.97}}, "free_atom's_unpaired_electrons": {"r²SCAN+rVV10": 2.0, "RPBE": 2.0, "PBEsol": 2.0}, "clean_slab_in_r²SCAN+rVV10": {"work_function_eV": 5.15}, "other_runs": "Those of the lone adatom, the clean slab and the other references are in this pair's record of two atoms, and each smaller cluster's in its own.", "notes_on_the_results": {"doubts": ["The program questioned the state or energy of the flat cluster of 4 in r²SCAN+rVV10 (unconfirmed_nonmagnetic_state), the heaped cluster of 4 in r²SCAN+rVV10 (unconfirmed_nonmagnetic_state), the heaped cluster in r²SCAN+rVV10 (unconfirmed_nonmagnetic_state) and the free atom in PBEsol (fractionally_occupied_shell)."]}, "run_times": ["search for a cluster's structures on the learned potential PET-MAD-S v1.6.0 (69 atoms): 336 s on 8 vCPUs (AMD EPYC).", "search for a cluster's structures on the learned potential PET-OMat-S v1.0.0 (69 atoms): 208 s on 8 vCPUs (AMD EPYC).", "r²SCAN+rVV10 points of a first look at a cluster (first steps chosen on PET-MAD-S v1.6.0, corrected to them), in the DFT code, 11 runs (69 atoms): 72 to 192 s each on 8 vCPUs (AMD EPYC, AMD EPYC 9755, Intel Xeon).", "r²SCAN+rVV10 points of a first look at a cluster (first steps chosen on PET-OMat-S v1.0.0, corrected to them), in the DFT code, 8 runs (69 atoms): 83 to 164 s each on 8 vCPUs (AMD EPYC 9755, Intel Xeon).", "r²SCAN+rVV10 points that relax a cluster, with the search for lower states (first steps chosen on PET-MAD-S v1.6.0, corrected to them), in the DFT code, 2 runs (69 atoms): 1,143 to 1,967 s each on 16 vCPUs (AMD EPYC, Intel Xeon 6975P-C).", "r²SCAN+rVV10 points that relax a cluster, with the search for lower states (first steps chosen on PET-OMat-S v1.0.0, corrected to them), in the DFT code (69 atoms): 2,788 s on 16 vCPUs (Intel Xeon 6975P-C).", "RPBE points that relax a cluster, with the search for lower states (first steps chosen on PET-MAD-S v1.6.0, corrected to them), in the DFT code, 2 runs (69 atoms): 398 to 625 s each on 16 vCPUs (AMD EPYC 9755, Intel Xeon).", "PBEsol points that relax a cluster, with the search for lower states (first steps chosen on PET-MAD-S v1.6.0, corrected to them), in the DFT code, 2 runs (69 atoms): 301 to 331 s each on 16 vCPUs (Intel Xeon, Intel Xeon 6975P-C).", "r²SCAN+rVV10 single points of a cluster lifted off its slab, with the search for lower states, in the DFT code, 2 runs (5 atoms): 112 to 310 s each on 8 vCPUs (AMD EPYC, AMD EPYC 9755)."]}